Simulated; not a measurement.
{"formula": "BaOsH9", "space_group": "P6_3/mmc", "property": "Bader charges", "method": {"name": "r²SCAN, with Bader's analysis of the density", "program": "our DFT code", "known_error": "In our tests on over 100 crystals, our DFT code's and VASP's mean charges of an element differed by 0.01 e in the median, and by about 0.3 e at most, in perchlorates, where our DFT code's match a calculation with all the electrons."}, "notes": ["A Bader charge is not an oxidation state: in a salt it's usually smaller, and in an alloy it also counts how the atoms share the space.", "Our own script averages the atoms' charges, and gives any maximum of the density on a bond between two like atoms of a non-metal or metalloid to those atoms.", "Electrons between the atoms, as in an electride, count as an atom's unless the density has a maximum there.", "The values leave out spin–orbit coupling."], "structure": {"cell": {"a": 5.19, "c": 9.46}, "sites": [["Ba", "2a", 0, 0, 0], ["Os", "2c", "1/3", "2/3", 0.25], ["H", "6h", 0.1453, 0.2906, 0.25], ["H", "12k", 0.466, 0.932, 0.1268]], "relaxed_in": "r²SCAN", "starting_structure": "a guess, made by putting other elements into another crystal's structure, and relaxing or resizing it with learned potentials"}, "values": {"mean_charges_e": {"Ba": 1.42, "Os": 0.75, "H": -0.24}, "mean_basin_volumes_Å3": {"Ba": 26.4, "Os": 15.3, "H": 7.6}}, "ground_state": {"method": "r²SCAN", "program": "our DFT code", "energy_above_hull_meV_per_atom": 143, "magnetic_order": "none"}, "notes_on_the_results": {"notes": ["The remaining notes are on the crystal's structure and ground state.", "The ground state's Fermi level lies about 0.9 eV above a gap of about 3.9 eV, with 2 electrons between them for every 22 atoms."]}, "run_times": {"this_property": ["Our DFT code, r²SCAN single point with Bader charges (22 atoms, 600 k-points): 14 s on 16 vCPUs (Intel Xeon)."]}}